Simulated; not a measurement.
{"material": "Cmcm LaRh(010) on R-3m SrCN₂(01-12)", "family": "metals on semiconductors and insulators", "design": {"substrate": "SrCN2", "film": "LaRh", "fit": 1}, "method": "One abrupt interface between two stoichiometric slabs in vacuum, at 0 K, with the film strained to the substrate. Indices are on the axes of each space group's standard setting. Each crystal was relaxed beforehand in r²SCAN+rVV10 in VASP. The learned potential PET-MAD ranked its faces and endings, and with D3 chose the arrangement, and but for magnetic metals and some other magnets set the film's thinning and inner displacements and each slab's far face, which DFT holds as they are. r²SCAN+rVV10 in our DFT code (PAW, 480 eV, dipole correction) relaxed up to 6 Å on each side of the interface, and the same atoms of each slab alone, for up to three pairs of endings. The values are those of the pair with the highest work of separation less the cost of its two cuts, which is the potential's less what the bare slabs gain in DFT. Band edges are those of the unstrained bulk crystals in HSE06, plus any spin–orbit shift from r²SCAN in VASP, lined up by the atoms' potentials in each slab's middle, and followed to the interface along any field there.", "check_against_measurements": {"summary": "The barriers were compared with published measurements on 249 pairs, whatever face was measured and with a pair's two barriers related by its measured gap, and were 0.45 eV off for electrons and 0.53 for holes (root mean square), with the largest misses on wide gaps. Their differences between two substrates under one metal beat predicting none, though for electrons only narrowly without the gaps of over 5 eV, but those between two metals on one substrate didn't: they were 0.44 eV off against 0.38, though 70% of those measured at 0.2 eV or more had the right sign. The works were compared with those of 62 pairs, mostly from liquid drops on ceramics or glass and then raised by 28% (the median by which the solid metals' calculated surface energies exceed their liquids' measured surface tensions), and were 0.76 J/m² too high on average, most of all on nitrides, SiC and diamond, and their differences were worse than predicting none (1.04 against 0.54 J/m²). The dipole is unchecked. Where two metals' barriers were calculated to differ by 0.65 eV or more, the measured difference was typically a third of that, so a ranking of metals is the calculation's, and may not hold in real contacts. The 25 electron barriers that were calculated at 0.6 eV or less, with 1.5 eV or more for holes, were 0.5 eV too low on average. About a fifth of the library was added after this comparison: most of its magnets, ordered alloys and semimetals, every crystal of over 24 atoms, and those with Pr, Nd or a noble gas. Eleven electron barriers with those metals, seven of them Cr's, were then 0.77 eV off, or 0.43 without Cr on BN, which was 2.2 eV too low. Three more were stopped unfinished.", "properties": {"electron barrier": {"bar": "missed, with an error in a change of substrate of 0.63 eV, against a bar of 0.40 and 1.31 for predicting no change", "least_change_taken_as_resolved": "0.65 eV"}, "hole barrier": {"bar": "missed, with an error in a change of substrate of 0.80 eV, against a bar of 0.40 and 1.71 for predicting no change", "least_change_taken_as_resolved": "0.8 eV"}}, "failed": {"a barrier's change between two metals on one substrate": "an error of 0.44 eV, against a bar of 0.40 and 0.38 for predicting no change", "work of separation": "an error in a change of 1.04 J/m², against a bar of 0.45 and 0.54 for predicting no change"}}, "known_limit": "Against measurements of liquid metals on crystals with a gap, this method's works of separation did worse than predicting no change. They are those of ideal, clean faces, and can be many times the measured ones, above all on diamond, SiC and nitrides. Our DFT code often warns that a k-mesh, which is shifted off Γ, lacks the crystal's symmetry. For 107 bulk crystals with that warning, the HSE06 gaps were within 0.1 eV of VASP's. Its effect on the slabs is untested.", "warnings": ["Nothing tests how far the two crystals would react in time, or whether this interface could be grown. Other faces, endings or oxygen contents can give very different values."], "substrate": {"formula": "SrCN2", "space_group": "R-3m", "lattice_lengths_A": [3.952, 3.952, 15.122], "face": "(01-12)", "cells_in_the_ending": 1, "outer_planes_before_relaxing": "N, SrC at 0.5 Å, N at 1.0 Å", "on_the_relaxed_bare_face": "each element's outermost atom lies at a depth of 0.0 Å for N, 0.4 Å for C and 0.4 Å for Sr", "hse06_gap_eV": 4.41, "r2scan_rvv10_gap_without_spin_orbit_coupling_eV": 3.46, "spin_orbit_coupling_included": true, "bare_ionisation_energy_eV": 5.09, "bare_electron_affinity_eV": 0.68}, "film": {"formula": "LaRh", "space_group": "Cmcm", "lattice_lengths_A": [3.966, 11.513, 4.098], "face": "(010)", "cells_in_the_ending": 1, "outer_planes_before_relaxing": "La, Rh at 0.6 Å, Rh at 2.6 Å", "on_the_relaxed_bare_face": "each element's outermost atom lies at a depth of 0.0 Å for La and 0.6 Å for Rh", "note": "The lattice lengths are the unstrained crystal's, and the bare levels the strained film's.", "bare_work_function_eV": 2.86}, "fit": "4 cells of LaRh(010) on 3 of SrCN₂(01-12), with [100] along [2-1-10], in 65.6 Å² and 104 atoms; the film is strained by +1.3% and −0.4% in the plane and −0.7% along its normal", "values": {"electron_barrier_eV": 1.07, "hole_barrier_eV": 3.34, "work_of_separation_J_per_m2": 0.86, "shortest_distance_across_A": 2.6, "interface_dipole_eV": 1.11}, "standard_errors": {}, "definitions": {"electron_barrier_eV": "The substrate's conduction edge less the Fermi level.", "hole_barrier_eV": "The Fermi level less the substrate's valence edge.", "work_of_separation_J_per_m2": "The energy to part the interface into two relaxed slabs, with the film still strained.", "shortest_distance_across_A": "The shortest distance between an atom of the substrate and one of the film.", "interface_dipole_eV": "How far joining raises the film's levels against the substrate's, from where a common vacuum level puts them."}, "search": ["the learned potential PET-MAD, with D3's dispersion, relaxed 32 placings, and has a work of separation of 1.13 J/m² for this one", "SrCN₂ ends, before relaxing and in one cell of its face, in N, SrC at 0.5 Å, N at 1.0 Å", "LaRh ends, before relaxing and in one cell of its face, in La, Rh at 0.6 Å, Rh at 2.6 Å"], "other_endings": [], "bonding": "shortest distance across 2.60 Å (La–N, the film's atom first); contacts within 1.17 times their covalent radii and 0.7 Å of both atoms' shortest: La–N 6.1 per nm² at 2.60–3.01 Å, La–C 4.6 per nm² at 2.98–3.25 Å, Rh–Sr 4.6 per nm² at 3.39–3.85 Å", "structure": {"cell_A": [[3.952, 0.0, 0.0], [0.0, 16.599, 0.0], [0.0, 0.0, 40.96]], "symbols": "N Sr C N N Sr C N N Sr C N N Sr C N N Sr C N N Sr C N N Sr C N N Sr C N N Sr C N N Sr C N N Sr C N N Sr C N N Sr C N N Sr C N N Sr C N N Sr C N N Sr C N N Sr C N La Rh Rh La La Rh Rh La La Rh Rh La La Rh Rh La La Rh Rh La La Rh Rh La La Rh Rh La La Rh Rh La", "substrate_atoms": 72, "positions_from_the_learned_potential_A": [[0.0, 2.3, 6.72], [1.98, 3.84, 7.12], [0.0, 1.14, 7.07], [0.0, 16.56, 7.46], [1.98, 3.76, 9.68], [0.0, 5.4, 10.12], [1.98, 2.62, 10.16], [1.98, 1.5, 10.64], [3.95, 5.19, 12.75], [1.98, 1.3, 13.26], [0.0, 4.07, 13.26], [0.0, 2.94, 13.77], [1.98, 1.07, 15.87], [0.0, 2.71, 16.38], [1.98, 5.48, 16.38], [1.98, 4.35, 16.89], [3.95, 2.65, 19.09], [1.97, 4.26, 19.41], [0.01, 1.49, 19.5], [0.0, 0.34, 19.95], [1.97, 4.17, 23.05], [3.94, 0.17, 22.46], [1.97, 2.95, 23.13], [1.97, 1.72, 23.2], [0.0, 7.83, 6.72], [1.98, 9.38, 7.12], [0.0, 6.67, 7.07], [0.0, 5.49, 7.46], [1.98, 9.29, 9.68], [0.0, 10.93, 10.12], [1.98, 8.16, 10.16], [1.98, 7.03, 10.64], [3.95, 10.72, 12.75], [1.98, 6.83, 13.26], [0.0, 9.6, 13.26], [0.0, 8.48, 13.77], [1.98, 6.6, 15.87], [0.0, 8.24, 16.38], [1.98, 11.01, 16.38], [1.98, 9.89, 16.89], [0.01, 8.09, 19.12], [1.99, 9.79, 19.48], [3.95, 6.96, 19.6], [3.95, 5.83, 20.11], [1.99, 9.75, 22.28], [3.94, 5.89, 22.65], [1.97, 8.56, 22.58], [1.96, 7.41, 22.99], [0.0, 13.37, 6.72], [1.98, 14.91, 7.12], [0.0, 12.2, 7.07], [0.0, 11.02, 7.46], [1.98, 14.82, 9.68], [0.0, 16.46, 10.12], [1.98, 13.69, 10.16], [1.98, 12.56, 10.64], [3.95, 16.25, 12.75], [1.98, 12.36, 13.26], [0.0, 15.13, 13.26], [0.0, 14.01, 13.77], [1.98, 12.13, 15.87], [0.0, 13.78, 16.38], [1.98, 16.54, 16.38], [1.98, 15.42, 16.89], [3.95, 13.63, 19.04], [1.98, 15.28, 19.4], [0.01, 12.51, 19.54], [0.01, 11.39, 20.04], [1.96, 15.21, 22.04], [0.02, 11.36, 22.62], [2.0, 14.09, 22.54], [1.99, 12.98, 23.07], [0.0, 6.92, 34.24], [1.97, 4.84, 33.67], [1.98, 6.91, 31.68], [0.0, 4.84, 31.17], [1.96, 6.96, 28.71], [3.93, 4.88, 28.31], [3.92, 6.81, 26.26], [1.97, 4.78, 25.74], [0.0, 2.77, 34.24], [1.97, 0.69, 33.67], [1.98, 2.76, 31.68], [0.0, 0.69, 31.17], [1.98, 2.76, 28.83], [3.95, 0.64, 28.28], [0.05, 2.79, 26.52], [1.97, 0.79, 25.72], [0.0, 15.22, 34.24], [1.97, 13.14, 33.67], [1.98, 15.21, 31.68], [0.0, 13.14, 31.17], [1.97, 15.18, 28.68], [0.02, 13.14, 28.08], [3.91, 15.37, 26.16], [1.99, 13.19, 25.59], [0.0, 11.07, 34.24], [1.97, 8.99, 33.67], [1.98, 11.06, 31.68], [0.0, 8.99, 31.17], [1.98, 11.04, 28.58], [3.94, 8.97, 28.07], [0.03, 10.98, 26.1], [1.97, 8.88, 25.43]], "relaxed_positions_A": [[0.0, 2.3, 6.72], [1.98, 3.84, 7.12], [0.0, 1.14, 7.07], [0.0, 16.56, 7.46], [1.98, 3.76, 9.68], [0.0, 5.4, 10.12], [1.98, 2.62, 10.16], [1.98, 1.5, 10.64], [3.95, 5.19, 12.75], [1.98, 1.3, 13.26], [0.0, 4.07, 13.26], [0.0, 2.94, 13.77], [1.98, 1.07, 15.87], [0.0, 2.71, 16.38], [1.98, 5.48, 16.38], [1.98, 4.35, 16.89], [3.95, 2.53, 19.03], [1.97, 4.13, 19.56], [-0.0, 1.39, 19.48], [-0.0, 0.24, 19.92], [1.97, 3.98, 22.65], [3.95, -0.05, 22.52], [1.97, 2.76, 22.85], [1.98, 1.55, 23.05], [0.0, 7.83, 6.72], [1.98, 9.38, 7.12], [0.0, 6.67, 7.07], [0.0, 5.49, 7.46], [1.98, 9.29, 9.68], [0.0, 10.93, 10.12], [1.98, 8.16, 10.16], [1.98, 7.03, 10.64], [3.95, 10.72, 12.75], [1.98, 6.83, 13.26], [0.0, 9.6, 13.26], [0.0, 8.48, 13.77], [1.98, 6.6, 15.87], [0.0, 8.24, 16.38], [1.98, 11.01, 16.38], [1.98, 9.89, 16.89], [0.0, 7.98, 19.01], [1.98, 9.69, 19.46], [3.95, 6.87, 19.52], [3.95, 5.75, 20.04], [1.98, 9.61, 22.05], [3.95, 5.74, 22.67], [1.98, 8.43, 22.38], [1.97, 7.29, 22.81], [0.0, 13.37, 6.72], [1.98, 14.91, 7.12], [0.0, 12.2, 7.07], [0.0, 11.02, 7.46], [1.98, 14.82, 9.68], [0.0, 16.46, 10.12], [1.98, 13.69, 10.16], [1.98, 12.56, 10.64], [3.95, 16.25, 12.75], [1.98, 12.36, 13.26], [0.0, 15.13, 13.26], [0.0, 14.01, 13.77], [1.98, 12.13, 15.87], [0.0, 13.78, 16.38], [1.98, 16.54, 16.38], [1.98, 15.42, 16.89], [3.95, 13.56, 18.96], [1.98, 15.2, 19.42], [0.0, 12.43, 19.44], [0.0, 11.3, 19.93], [1.98, 15.04, 21.95], [0.01, 11.16, 22.61], [1.98, 13.91, 22.43], [1.98, 12.77, 22.89], [-0.0, 6.66, 34.3], [1.97, 4.58, 33.73], [1.98, 6.65, 31.75], [-0.0, 4.58, 31.23], [1.97, 6.69, 28.69], [3.95, 4.63, 28.23], [3.94, 6.51, 26.12], [1.97, 4.46, 25.62], [-0.0, 2.51, 34.3], [1.97, 0.43, 33.73], [1.98, 2.5, 31.75], [-0.0, 0.43, 31.23], [1.98, 2.51, 28.83], [3.95, 0.39, 28.22], [0.02, 2.54, 26.43], [1.98, 0.56, 25.66], [-0.0, 14.96, 34.3], [1.97, 12.88, 33.73], [1.98, 14.95, 31.75], [-0.0, 12.88, 31.23], [1.97, 14.92, 28.68], [0.0, 12.88, 27.99], [3.95, 15.11, 26.08], [1.98, 12.97, 25.49], [-0.0, 10.81, 34.3], [1.97, 8.73, 33.73], [1.98, 10.8, 31.75], [-0.0, 8.73, 31.23], [1.98, 10.78, 28.54], [3.95, 8.71, 27.96], [0.01, 10.75, 25.97], [1.98, 8.56, 25.37]], "largest_force_eV_per_A": 0.178}, "run_times": ["structure search with the learned potential PET-MAD and D3 (104 atoms): 381 s on 16 vCPUs (AMD EPYC).", "r²SCAN+rVV10 potentials and edges of a bulk crystal in our DFT code (4 atoms): 8 s on 16 vCPUs (AMD EPYC).", "HSE06 band edges of a bulk crystal in our DFT code (4 atoms): 6 s on 16 vCPUs (AMD EPYC).", "r²SCAN+rVV10 relaxation of a slab in our DFT code, 3 runs (32 to 104 atoms): 48 to 872 s each on 16 vCPUs (AMD EPYC, Intel Xeon).", "r²SCAN+rVV10 single point of a slab in our DFT code, 3 runs (32 to 104 atoms): 20 to 161 s each on 16 vCPUs (AMD EPYC, Intel Xeon)."]}